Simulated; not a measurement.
{"material": "P4₂/mnm FeF₂(110) on Cmcm InI(010)", "family": "junctions of semiconductors and insulators", "design": {"substrate": "InI", "film": "FeF2", "fit": 1}, "method": "One abrupt interface between two stoichiometric slabs in vacuum, at 0 K, with the film strained to the substrate. Indices are on the axes of each space group's standard setting. Each crystal was relaxed beforehand in r²SCAN+rVV10 in VASP. The learned potential PET-MAD ranked its faces and endings, and with D3 chose the arrangement, and but for magnetic metals and some other magnets set the film's thinning and inner displacements and each slab's far face, which DFT holds as they are. r²SCAN+rVV10 in our DFT code (PAW, 480 eV, dipole correction) relaxed up to 6 Å on each side of the interface, and the same atoms of each slab alone, for up to three pairs of endings. The values are those of the pair with the highest work of separation less the cost of its two cuts, which is the potential's less what the bare slabs gain in DFT. Band edges are those of the unstrained bulk crystals in HSE06, plus any spin–orbit shift from r²SCAN in VASP, lined up by the atoms' potentials in each slab's middle, and followed to the interface along any field there.", "check_against_measurements": {"summary": "The valence offsets were compared with published measurements on 103 pairs, whatever face was measured, and the conduction offsets on 40, many of them derived from measured gaps. They were 0.91 and 0.93 eV off (root mean square). Half of the valence offsets were within 0.38 eV, but 19 missed by over 1 eV, and the worst by 3.9 eV. Sorted afterwards, those with a face that is said to be made neutral by a partly filled plane, or with a warning of a field, did no better than predicting no change, and those with a gap of over 6 eV were about 1.2 eV off. The work and the dipole are unchecked. About a fifth of the library was added after this comparison: most of its magnets, ordered alloys and semimetals, every crystal of over 24 atoms, and those with Pr, Nd or a noble gas.", "properties": {"valence offset": {"bar": "missed, with a mean error in a change of 0.92 eV, against a bar of 0.35 and 1.76 for predicting no change", "least_change_taken_as_resolved": "0.95 eV"}, "conduction offset": {"bar": "missed, with a mean error in a change of 0.70 eV, against a bar of 0.35 and 1.42 for predicting no change", "least_change_taken_as_resolved": "0.95 eV"}}}, "known_limit": "Our DFT code often warns that a k-mesh, which is shifted off Γ, lacks the crystal's symmetry. For 107 bulk crystals with that warning, the HSE06 gaps were within 0.1 eV of VASP's. Its effect on the slabs is untested.", "warnings": ["HSE06 can miss a magnet's gap by over 1 eV. It makes those of iron(III)'s and chromium(III)'s oxides too wide, and those of manganese(II)'s compounds too narrow.", "Nothing tests how far the two crystals would react in time, or whether this interface could be grown. Other faces, endings or oxygen contents can give very different values."], "caution": "Some of these results are doubtful; see the notes after them.", "substrate": {"formula": "InI", "space_group": "Cmcm", "lattice_lengths_A": [4.852, 12.628, 4.711], "face": "(010)", "cells_in_the_ending": 1, "outer_planes_before_relaxing": "In, I at 0.6 Å", "on_the_relaxed_bare_face": "each element's outermost atom lies at a depth of 0.0 Å for In and 0.6 Å for I", "hse06_gap_eV": 1.42, "r2scan_rvv10_gap_without_spin_orbit_coupling_eV": 1.26, "spin_orbit_coupling_included": true, "bare_ionisation_energy_eV": 4.67, "bare_electron_affinity_eV": 3.26}, "film": {"formula": "FeF2", "space_group": "P4_2/mnm", "lattice_lengths_A": [4.618, 4.618, 3.331], "face": "(110)", "cells_in_the_ending": 1, "outer_planes_before_relaxing": "F, Fe₂F₂ at 1.3 Å, F at 2.6 Å", "on_the_relaxed_bare_face": "each element's outermost atom lies at a depth of 0.0 Å for F and 1.0 Å for Fe", "space_group_note": "The group is that without the spins. The cell was relaxed in a magnetic order of lower symmetry.", "note": "The lattice lengths are the unstrained crystal's, and the bare levels the strained film's.", "hse06_gap_eV": 3.71, "r2scan_rvv10_gap_without_spin_orbit_coupling_eV": 1.29, "spin_orbit_coupling_included": false, "bare_ionisation_energy_eV": 5.75, "bare_electron_affinity_eV": 2.05}, "fit": "2 cells of FeF₂(110) on 2 of InI(010), with [001] along [101], in 45.7 Å² and 116 atoms; the film is strained by +4.3% and +0.7% in the plane and −0.9% along its normal", "values": {"valence_offset_eV": -0.64, "conduction_offset_eV": 1.66, "work_of_separation_J_per_m2": 0.44, "shortest_distance_across_A": 2.41, "interface_dipole_eV": 0.45, "alignment": "straddling (type I), with the lower conduction edge in InI and the higher valence edge in InI"}, "standard_errors": {}, "definitions": {"valence_offset_eV": "The film's valence edge less the substrate's.", "conduction_offset_eV": "The film's conduction edge less the substrate's.", "work_of_separation_J_per_m2": "The energy to part the interface into two relaxed slabs, with the film still strained.", "shortest_distance_across_A": "The shortest distance between an atom of the substrate and one of the film.", "interface_dipole_eV": "How far joining raises the film's levels against the substrate's, from where a common vacuum level puts them."}, "search": ["the learned potential PET-MAD, with D3's dispersion, relaxed 32 placings, and has a work of separation of 0.53 J/m² for this one", "InI ends, before relaxing and in one cell of its face, in In, I at 0.6 Å", "FeF₂ ends, before relaxing and in one cell of its face, in F, Fe₂F₂ at 1.3 Å, F at 2.6 Å", "the potential has no spin, and was given Zn in place of Fe"], "other_endings": [], "bonding": "shortest distance across 2.41 Å (F–In, the film's atom first); contacts within 1.17 times their covalent radii and 0.7 Å of both atoms' shortest: Fe–I 2.2 per nm² at 2.71 Å, Fe–In 2.2 per nm² at 3.01 Å", "magnetism": ["bulk FeF₂ is antiferromagnetic, with 3.7 µB on Fe, which came lowest from 7 collinear starts in VASP's r²SCAN before it was relaxed; longer and non-collinear orders weren't tried, and the real crystal's may differ", "in our DFT code's spheres, which differ from VASP's, its magnetic atoms nearest the interface have 3.4 to 3.5 µB on Fe, against 3.3 to 3.4 µB on Fe at the bare face; inside the slab they have 3.4 to 3.5 µB on Fe", "FeF₂'s cells are counted as magnetic ones, and its slab's moments needn't cancel", "with spins started as in the bulk, the joined cell has 0.0 µB, and its parts 0.0"], "moments_of_the_structures_atoms_bohr_magnetons": [-0.0, 0.0, 0.0, 0.0, 0.0, 0.0, 0.0, 0.0, 0.0, 0.0, 0.0, 0.0, 0.0, 0.0, 0.03, 0.0, -0.0, 0.0, 0.0, 0.0, 0.0, 0.0, 0.0, 0.0, 0.0, 0.0, 0.0, 0.0, 0.0, 0.0, 0.01, 0.01, -0.1, 3.33, -3.38, 0.04, 0.04, 0.01, -0.0, 3.35, -3.44, 0.0, 0.0, -0.01, -0.01, 3.38, -3.46, 0.01, 0.01, -0.0, -0.0, 3.38, -3.46, 0.01, 0.01, -0.0, -0.0, 3.38, -3.46, 0.01, 0.01, -0.0, -0.0, 3.37, -3.43, 0.0, 0.01, 0.01, 0.0, 3.35, -3.45, 0.01, 0.03, -0.07, -0.1, 3.33, -3.38, 0.04, 0.04, 0.01, -0.0, 3.35, -3.44, 0.0, 0.0, -0.01, -0.01, 3.38, -3.46, 0.01, 0.01, -0.0, -0.0, 3.38, -3.46, 0.01, 0.01, -0.0, -0.0, 3.38, -3.46, 0.01, 0.01, -0.0, -0.0, 3.36, -3.43, 0.0, 0.01, -0.01, 0.0, 3.38, -3.46, 0.03, 0.01, -0.07], "structure": {"cell_A": [[4.711, 4.852, 0.0], [-4.711, 4.852, 0.0], [0.0, 0.0, 60.48]], "symbols": "In I I In In I I In In I I In In I I In In I I In In I I In In I I In In I I In F Fe Fe F F F F Fe Fe F F F F Fe Fe F F F F Fe Fe F F F F Fe Fe F F F F Fe Fe F F F F Fe Fe F F F F Fe Fe F F F F Fe Fe F F F F Fe Fe F F F F Fe Fe F F F F Fe Fe F F F F Fe Fe F F F F Fe Fe F F F", "substrate_atoms": 32, "positions_from_the_learned_potential_A": [[1.19, 4.85, 6.81], [-1.17, 7.28, 7.38], [-3.53, 4.85, 10.02], [-1.18, 7.27, 10.6], [1.18, 2.43, 13.11], [3.53, 4.85, 13.7], [1.18, 2.43, 16.32], [-1.18, 4.85, 16.91], [1.18, 4.85, 19.42], [-1.18, 7.28, 20.01], [-3.53, 4.85, 22.63], [-1.18, 7.28, 23.22], [1.13, 2.23, 25.61], [3.62, 4.9, 26.41], [1.61, 3.27, 30.44], [-1.21, 5.07, 29.8], [-3.52, 4.85, 6.81], [-1.17, 2.43, 7.38], [1.18, 4.85, 10.02], [-1.18, 2.42, 10.6], [1.18, 7.28, 13.11], [-1.18, 4.85, 13.7], [1.18, 7.28, 16.32], [3.53, 4.85, 16.91], [-3.53, 4.85, 19.42], [-1.18, 2.43, 20.01], [1.18, 4.85, 22.63], [-1.18, 2.43, 23.22], [1.12, 7.27, 25.8], [-1.22, 4.71, 26.23], [1.08, 7.06, 28.86], [0.11, 9.53, 30.53], [-0.71, 5.75, 53.67], [1.63, 3.31, 52.42], [-1.9, 4.53, 52.65], [-0.35, 3.03, 52.62], [-3.46, 6.0, 52.62], [-0.75, 5.71, 51.22], [1.62, 3.29, 50.48], [-0.75, 5.71, 49.29], [0.43, 2.08, 49.22], [-2.86, 5.48, 49.25], [-0.99, 3.52, 49.25], [1.61, 3.28, 48.01], [-0.75, 5.71, 47.32], [1.61, 3.29, 46.05], [-1.92, 4.5, 46.05], [-0.51, 3.0, 46.05], [-3.33, 5.99, 46.05], [-0.75, 5.71, 44.78], [1.61, 3.29, 44.09], [-0.75, 5.71, 42.81], [0.43, 2.07, 42.81], [-2.87, 5.43, 42.82], [-0.98, 3.57, 42.81], [1.61, 3.28, 41.54], [-0.75, 5.71, 40.85], [1.61, 3.29, 39.58], [-1.92, 4.5, 39.58], [-0.51, 3.0, 39.58], [-3.33, 5.99, 39.58], [-0.75, 5.71, 38.31], [1.61, 3.29, 37.62], [-0.74, 5.72, 36.38], [0.43, 2.09, 36.42], [-2.85, 5.49, 36.33], [-0.99, 3.54, 36.33], [1.61, 3.32, 35.02], [-0.73, 5.73, 34.42], [1.62, 3.3, 33.08], [-1.93, 4.52, 33.24], [-0.55, 2.99, 33.11], [-3.44, 5.95, 33.15], [-0.74, 5.75, 31.97], [-3.07, 3.32, 53.67], [-0.73, 0.88, 52.42], [0.46, 6.96, 52.65], [2.0, 5.46, 52.62], [-1.11, 8.43, 52.62], [-3.11, 3.28, 51.22], [-0.74, 0.86, 50.48], [-3.1, 3.28, 49.29], [2.79, 4.5, 49.22], [-0.5, 7.9, 49.25], [1.37, 5.95, 49.25], [-0.75, 0.86, 48.01], [-3.1, 3.29, 47.32], [-0.75, 0.86, 46.05], [0.43, 6.92, 46.05], [1.84, 5.43, 46.05], [-0.98, 8.42, 46.05], [-3.1, 3.28, 44.78], [-0.75, 0.86, 44.09], [-3.1, 3.29, 42.81], [2.79, 4.5, 42.81], [-0.51, 7.86, 42.82], [1.38, 5.99, 42.81], [-0.75, 0.86, 41.54], [-3.1, 3.29, 40.85], [-0.75, 0.86, 39.58], [0.43, 6.92, 39.58], [1.84, 5.43, 39.58], [-0.98, 8.42, 39.58], [-3.1, 3.28, 38.31], [-0.75, 0.86, 37.62], [-3.11, 3.29, 36.39], [2.78, 4.5, 36.41], [-0.51, 7.89, 36.33], [1.36, 5.96, 36.34], [-0.75, 0.88, 35.17], [-3.09, 3.28, 34.43], [-0.77, 0.94, 33.25], [0.46, 6.96, 33.16], [1.96, 5.57, 33.07], [-0.95, 8.49, 33.13], [-3.15, 3.44, 31.95]], "relaxed_positions_A": [[1.19, 4.85, 6.81], [-1.17, 7.28, 7.38], [-3.53, 4.85, 10.02], [-1.18, 7.27, 10.6], [1.18, 2.43, 13.11], [3.53, 4.85, 13.7], [1.18, 2.43, 16.32], [-1.18, 4.85, 16.91], [1.18, 4.85, 19.42], [-1.18, 7.28, 20.01], [-3.53, 4.85, 22.63], [-1.18, 7.28, 23.22], [1.12, 2.21, 25.62], [3.63, 4.92, 26.51], [1.61, 3.27, 30.36], [-1.26, 5.08, 29.72], [-3.52, 4.85, 6.81], [-1.17, 2.43, 7.38], [1.18, 4.85, 10.02], [-1.18, 2.42, 10.6], [1.18, 7.28, 13.11], [-1.18, 4.85, 13.7], [1.18, 7.28, 16.32], [3.53, 4.85, 16.91], [-3.53, 4.85, 19.42], [-1.18, 2.43, 20.01], [1.18, 4.85, 22.63], [-1.18, 2.43, 23.22], [1.13, 7.25, 25.77], [-1.21, 4.73, 26.29], [1.05, 7.07, 28.94], [0.05, 9.51, 30.43], [-0.7, 5.76, 53.71], [1.63, 3.32, 52.45], [-1.89, 4.54, 52.68], [-0.34, 3.04, 52.65], [-3.45, 6.01, 52.65], [-0.74, 5.72, 51.26], [1.63, 3.3, 50.52], [-0.74, 5.72, 49.32], [0.44, 2.09, 49.26], [-2.85, 5.49, 49.29], [-0.98, 3.53, 49.29], [1.62, 3.3, 48.05], [-0.74, 5.72, 47.36], [1.62, 3.3, 46.09], [-1.92, 4.51, 46.09], [-0.5, 3.02, 46.09], [-3.32, 6.0, 46.08], [-0.74, 5.72, 44.81], [1.62, 3.3, 44.12], [-0.74, 5.72, 42.85], [0.44, 2.08, 42.85], [-2.86, 5.44, 42.85], [-0.97, 3.58, 42.85], [1.62, 3.3, 41.58], [-0.74, 5.72, 40.89], [1.62, 3.3, 39.61], [-1.92, 4.51, 39.62], [-0.5, 3.02, 39.62], [-3.32, 6.0, 39.61], [-0.74, 5.72, 38.34], [1.62, 3.3, 37.65], [-0.74, 5.72, 36.39], [0.44, 2.09, 36.37], [-2.87, 5.49, 36.37], [-0.96, 3.55, 36.39], [1.59, 3.33, 35.04], [-0.72, 5.73, 34.44], [1.61, 3.31, 33.07], [-1.91, 4.52, 33.16], [-0.54, 3.02, 33.12], [-3.42, 5.96, 33.19], [-0.71, 5.73, 31.97], [-3.06, 3.33, 53.71], [-0.72, 0.89, 52.45], [0.47, 6.97, 52.68], [2.01, 5.47, 52.65], [-1.1, 8.44, 52.65], [-3.1, 3.29, 51.26], [-0.73, 0.88, 50.52], [-3.09, 3.3, 49.32], [2.8, 4.51, 49.26], [-0.49, 7.91, 49.29], [1.37, 5.96, 49.29], [-0.74, 0.87, 48.05], [-3.09, 3.3, 47.36], [-0.74, 0.87, 46.09], [0.44, 6.94, 46.09], [1.85, 5.44, 46.09], [-0.97, 8.43, 46.08], [-3.09, 3.3, 44.81], [-0.74, 0.87, 44.12], [-3.09, 3.3, 42.85], [2.8, 4.51, 42.85], [-0.5, 7.87, 42.85], [1.39, 6.0, 42.85], [-0.74, 0.87, 41.58], [-3.09, 3.3, 40.89], [-0.74, 0.87, 39.61], [0.44, 6.94, 39.62], [1.85, 5.44, 39.62], [-0.97, 8.43, 39.61], [-3.09, 3.3, 38.34], [-0.74, 0.87, 37.65], [-3.09, 3.3, 36.39], [2.8, 4.51, 36.37], [-0.52, 7.9, 36.38], [1.4, 5.97, 36.39], [-0.74, 0.87, 35.13], [-3.08, 3.29, 34.44], [-0.73, 0.89, 33.12], [0.45, 6.96, 33.13], [1.98, 5.56, 33.05], [-0.98, 8.43, 33.2], [-3.2, 3.44, 31.96]], "largest_force_eV_per_A": 0.076}, "notes_on_the_results": {"warnings": ["Alone, the slab of FeF₂ has states deep in its gap, as a face that isn't fully reconstructed does. Its bare levels, the dipole and the work may therefore be far from a real surface's, and so may the line-up where the crystals hardly bond.", "FeF₂'s d shells can be filled in several ways of nearly equal energy, and no lower one was sought, in the bulk or in a slab. Its gap and the work are less sure for that.", "The joined cell has rearranged, moving an atom of I in InI by 1.7 Å, and another search could end elsewhere."]}, "run_times": ["structure search with the learned potential PET-MAD and D3 (116 atoms): 407 s on 16 vCPUs (AMD EPYC).", "r²SCAN+rVV10 potentials and edges of a bulk crystal in our DFT code, 2 runs (4 to 6 atoms): 4 to 6 s each on 16 vCPUs (AMD EPYC).", "HSE06 band edges of a bulk crystal in our DFT code, 2 runs (4 to 6 atoms): 8 to 11 s each on 16 vCPUs (AMD EPYC).", "r²SCAN+rVV10 relaxation of a slab in our DFT code (116 atoms): 2,643 s on 60 vCPUs (AMD EPYC).", "r²SCAN+rVV10 single point of a slab in our DFT code (116 atoms): 624 s on 60 vCPUs (AMD EPYC).", "r²SCAN+rVV10 relaxation of a slab in our DFT code, 2 runs (32 to 84 atoms): 60 to 1,156 s each on 16 vCPUs (Intel Xeon).", "r²SCAN+rVV10 single point of a slab in our DFT code, 2 runs (32 to 84 atoms): 37 to 431 s each on 16 vCPUs (Intel Xeon)."]}